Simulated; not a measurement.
{"formula": "FrCrN2", "space_group": "Fd-3m", "property": "magnetic ground state among collinear orders", "method": {"name": "r²SCAN", "program": "dft", "known_error": "On metals of V to Ni other than oxides and halides in our tests, it told rightly whether a magnet has a net moment or is an antiferromagnet in 82 of 96, made strong magnets' net moments 14% too large on average, and gave moments to 13 of 22 that have no magnetic order."}, "notes": ["The moments are spins alone, and a site's is that within a sphere whose radius is about 0.4 of its atom's shortest bond.", "The values with spin–orbit coupling rest on a further run, with no atom moved and the spins started along c. All the others leave it out.", "The polarisation is averaged over about 0.1 eV.", "Nearly all the compounds of Fr from which the hull is built are copies of like elements' compounds, so a missing competing phase is likelier than usual.", "In our tests r²SCAN made most magnetic metals' net moments too large, a few by over half. A weak moment can be several times too large, and even a large one may not be real."], "caution": "Some of these results are doubtful; see the notes after them.", "values": {"magnetic_order": "ferromagnetic", "kind_of_order_is_decided_in_this_method": true, "net_moment_μB_per_formula_unit": 1.0, "magnetisation_T": 0.17, "site_moments_μB": {"Cr": 1.04, "N": -0.17}, "spin_polarisation_at_fermi_level_percent": 97, "whole_band_gap_of_the_insulating_spin_eV": 1.37, "with_spin_orbit": {"sizes_of_spin_moments_μB": {"Cr": 1.02, "N": 0.16}, "net_spin_moment_μB_per_formula_unit": 1.0}, "without_it_on_the_same_k_points": {"sizes_of_spin_moments_μB": {"Cr": 1.03, "N": 0.16}, "net_spin_moment_μB_per_formula_unit": 1.0}, "list_of_orders": [{"order": "parallel spins", "energy_meV_per_magnetic_atom": 0}, {"order": "spins opposed in 1/4 of the Cr–Cr pairs at 3.58 Å and 7/12 at 6.85 Å (0.7 μB on Cr)", "energy_meV_per_magnetic_atom": 29}, {"order": "spins opposed in 1/4 of the Cr–Cr pairs at 3.58 Å and 3/4 at 6.85 Å (0.6 μB on Cr)", "energy_meV_per_magnetic_atom": 55}, {"order": "no moments", "energy_meV_per_magnetic_atom": 63}]}, "structure": {"origin_choice": 2, "cell": {"a": 8.264}, "sites": [["Fr", "8a", 0.125, 0.125, 0.125], ["Cr", "8b", 0.375, 0.375, 0.375], ["N", "16d", 0.5, 0.5, 0.5]], "relaxed_in": "r²SCAN", "starting_structure": "a guess, made by putting other elements into another crystal's structure, with its cell estimated from like compounds, by learned potentials and a fit to DFT's volumes"}, "ground_state": {"method": "r²SCAN", "program": "dft", "energy_above_hull_meV_per_atom": 3}, "notes_on_the_results": {"notes": ["By their coarse meshes of k-points, the list's energies can be several meV off.", "The pairs that N bridges at over 140° are Cr–N–Cr at 3.58 Å (180°).", "This is the lowest state found from 12 collinear starts. The list's distances and energies, per Cr, are from rougher runs with fewer k-points, on the structure relaxed from parallel spins. With the two compared states relaxed and with the full k-points, the best other state of short period (spins opposed in 1/4 of the pairs at 3.58 Å and 3/4 at 6.85 Å) lies 48 meV per Cr higher. An order that turns over less often, as with two layers up and two down, or unevenly, as with one spin in four, lies closer to parallel spins, at +29 meV per Cr with the full k-points, but isn't counted as the best other state.", "The Cr ions lie on a symmetry axis and, by a rough count from the net moment, may have their d level partly filled, and no run started from a Jahn–Teller distortion that alternates from ion to ion. So r²SCAN could have missed a gap that needs such a distortion, or an order of the orbitals or charges.", "It is a half-metal, with its gap in the minority spin."]}}